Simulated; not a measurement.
{"series": "Adsorption of ethyl compounds, EtX, on β-Si₃N₄(0001) with 6.0 NH₂ and 6.0 NH per nm², beyond DFT", "what_changes": "the head group X", "about": "These values are gathered from the members' own records, and the series may have further members that aren't given here. A pair of members is compared in the methods that have both. The methods disagree on it if two put it in opposite orders, each by more than any stated margin, and it's otherwise too close to tell if one is within that margin. Signs are counted likewise. A percentage is null where the mean size is within the margin. Agreement between methods doesn't show that they're right.", "quantities": [{"quantity": "adsorption energy, in eV", "methods_and_checks": ["Plane-wave PAW DFT, with one adsorbate in a periodic slab's cell. A learned potential proposed the poses, r²SCAN+rVV10 relaxed the best, and the other functionals took its lowest structure, which they relaxed again on metals and left as it was elsewhere, so another form may be lower in them. Each value is for the lowest structure found in which the adsorbate stays whole, counted from the clean slab and the free adsorbate, and is negative for binding. A member that reacted in every start, or in effect in its lowest structure, is missing. Reactions weren't searched for and no barrier was calculated, so a member with no remark on a lower product may be only metastable too. Members can also differ in their cell, as each one's coverage shows, and unlike surfaces in their slab's thickness and in how fully they're ended. The methods beyond DFT are single points on r²SCAN+rVV10's structures. The RPA takes the whole slab and PBEsol's orbitals, and rSE adds renormalised single excitations. A CCSD(T)-corrected value is RPA+rSE's on the slab, or failing that r²SCAN+rVV10's, plus CCSD(T)'s difference from it on a capped cluster."], "members": [{"member": "EtOH", "note": "0.7 per nm²; hydrogen-bonded; in r²SCAN+rVV10 its class is unchecked against measurements; in CCSD(T) its class is unchecked against measurements", "CCSD(T)-corrected": -0.49, "RPA+rSE": -0.53, "RPA": -0.42, "r²SCAN+rVV10": -0.57, "rev-vdW-DF2": -0.52, "RPBE-D3": -0.58, "HSE06-D3": -0.55, "ωB97M-V": -0.54}, {"member": "EtSH", "note": "0.7 per nm²; no bond to the surface; in r²SCAN+rVV10 its class is unchecked against measurements; in CCSD(T) its class is unchecked against measurements", "CCSD(T)-corrected": -0.37, "RPA+rSE": -0.39, "RPA": -0.3, "r²SCAN+rVV10": -0.43, "rev-vdW-DF2": -0.38, "RPBE-D3": -0.43, "HSE06-D3": -0.46, "ωB97M-V": -0.45}], "agreement": {"margin": 0.05, "all methods": {"on_each_member's_sign": {"agree": 2, "disagree": 0}, "on_each_pair's_order": {"agree": 1, "disagree": 0}}, "RPA+rSE against CCSD(T)-corrected": {"on_each_member's_sign": {"agree": 2, "disagree": 0}, "on_each_pair's_order": {"agree": 1, "disagree": 0}, "mean_difference": -0.03, "mean_absolute_difference_as_percent_of_the_mean_size": 7.0, "mean_absolute_difference_in_changes_between_members_as_percent_of_their_mean_size": 16.7}, "RPA against CCSD(T)-corrected": {"on_each_member's_sign": {"agree": 2, "disagree": 0}, "on_each_pair's_order": {"agree": 1, "disagree": 0}, "mean_difference": 0.07, "mean_absolute_difference_as_percent_of_the_mean_size": 16.3, "mean_absolute_difference_in_changes_between_members_as_percent_of_their_mean_size": 0.0}, "r²SCAN+rVV10 against CCSD(T)-corrected": {"on_each_member's_sign": {"agree": 2, "disagree": 0}, "on_each_pair's_order": {"agree": 1, "disagree": 0}, "mean_difference": -0.07, "mean_absolute_difference_as_percent_of_the_mean_size": 16.3, "mean_absolute_difference_in_changes_between_members_as_percent_of_their_mean_size": 16.7}, "rev-vdW-DF2 against CCSD(T)-corrected": {"on_each_member's_sign": {"agree": 2, "disagree": 0}, "on_each_pair's_order": {"agree": 1, "disagree": 0}, "mean_difference": -0.02, "mean_absolute_difference_as_percent_of_the_mean_size": 4.7, "mean_absolute_difference_in_changes_between_members_as_percent_of_their_mean_size": 16.7}, "RPBE-D3 against CCSD(T)-corrected": {"on_each_member's_sign": {"agree": 2, "disagree": 0}, "on_each_pair's_order": {"agree": 1, "disagree": 0}, "mean_difference": -0.075, "mean_absolute_difference_as_percent_of_the_mean_size": 17.4, "mean_absolute_difference_in_changes_between_members_as_percent_of_their_mean_size": 25.0}, "HSE06-D3 against CCSD(T)-corrected": {"on_each_member's_sign": {"agree": 2, "disagree": 0}, "on_each_pair's_order": {"agree": 1, "disagree": 0}, "mean_difference": -0.075, "mean_absolute_difference_as_percent_of_the_mean_size": 17.4, "mean_absolute_difference_in_changes_between_members_as_percent_of_their_mean_size": 25.0}, "ωB97M-V against CCSD(T)-corrected": {"on_each_member's_sign": {"agree": 2, "disagree": 0}, "on_each_pair's_order": {"agree": 1, "disagree": 0}, "mean_difference": -0.065, "mean_absolute_difference_as_percent_of_the_mean_size": 15.1, "mean_absolute_difference_in_changes_between_members_as_percent_of_their_mean_size": 25.0}}}]}